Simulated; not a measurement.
{"formula": "SrPt2Bi2", "space_group": "P4/nmm", "property": "orbital make-up of the electronic states", "method": {"name": "r²SCAN+rVV10, with Löwdin's projections of the states", "program": "our DFT code", "known_error": "In our tests on 61 crystals, our DFT code and VASP agreed within 0.05 eV on a centre and 1 point on a share nine times in ten, but another choice of orbitals often changes a share by 10 to 60% of itself, and typically moves a centre by 0.1 eV, or by 0.3 for an early metal's d and 0.7 for a metal's p."}, "notes": ["Our DFT code projects the states on free atoms' orbitals, made orthogonal by Löwdin's method, and our own script averages over energy, so counts and shares are approximate.", "A shell's centre is the mean energy of the middle 80% of its filled states, over all its element's atoms, and its marks are the means around their 10% and 90% points. Its count includes its share of the bonds, so a formally empty shell has one too.", "Energies are from the Fermi level, and states are counted down to −12 eV, or −17 for Bi 6s and Bi 6p. A shell may have gaps between its marks, so its centre is a mean and needn't be a level. Weight in a distant band can pull a mark far out, and the centre too.", "Densities of states are of both spins, and are converged to about 5%, except beside narrow peaks and in dips. Those at the Fermi level are averaged over about 0.1 eV, so beside a steep edge they take in its tail.", "The rest of the states lies in shells that aren't named, such as most elements' outer s, or in no orbital, as between the atoms. Most metals' empty p shells aren't projected on, so their neighbours' counts and shares take in part of that weight.", "The empty d shell of Sr is projected on for the shares, and not for the counts.", "The d shell of Sr is wide enough to take in part of the neighbours' states, so its weight at the Fermi level can be too high.", "These states are calculated without spin–orbit coupling, which would split Bi 6p and Pt 5d."], "caution": "The crystal's structure or ground state is in some doubt; see the notes after the results.", "values": {"filled_shells": {"Pt 5d": {"electrons_per_atom": 9.2, "centre_eV": -3.18, "lower_mark_eV": -4.7, "upper_mark_eV": -1.5}, "Bi 6s": {"electrons_per_atom": 1.8, "centre_eV": -11.36, "lower_mark_eV": -12.6, "upper_mark_eV": -4.7}, "Bi 6p": {"electrons_per_atom": 3.5, "centre_eV": -3.61, "lower_mark_eV": -5.9, "upper_mark_eV": -0.6}}, "states_at_the_fermi_level_per_eV_per_atom": 0.5, "mean_states_per_eV_per_atom_in_ranges_from_the_fermi_level": {"−1.5 to 0 eV": 0.56, "−0.3 to 0 eV": 0.49, "0 to 0.3 eV": 0.42, "0 to 1.5 eV": 0.35}, "shares_at_the_fermi_level_percent": {"Bi 6p": 39, "Pt 5d": 29, "Sr 4d": 16, "Bi 6s": 5, "the rest": 11}, "states_at_the_fermi_level_per_eV_per_atom_of_its_element": {"Sr 4d": 0.41, "Pt 5d": 0.36, "Bi 6s": 0.062, "Bi 6p": 0.49}}, "structure": {"origin_choice": 2, "cell": {"a": 4.868, "c": 10.676}, "sites": [["Sr", "2c", 0.25, 0.25, 0.2339], ["Pt", "2a", 0.75, 0.25, 0], ["Pt", "2c", 0.25, 0.25, 0.6259], ["Bi", "2b", 0.75, 0.25, 0.5], ["Bi", "2c", 0.25, 0.25, 0.8772]], "relaxed_in": "r²SCAN+rVV10", "starting_structure": "a guess, made by putting other elements into another crystal's structure, and relaxing or resizing it with learned potentials"}, "ground_state": {"method": "r²SCAN+rVV10", "program": "our DFT code", "energy_above_hull_meV_per_atom": 50, "magnetic_order": "none"}, "notes_on_the_results": {"notes": ["Within 1.5 eV of the Fermi level the density of states, per eV and atom and averaged over about 0.1 eV, is highest (0.73) at −1.25 eV. Within 1.5 eV of the Fermi level it is lowest (0.26) at the upper end of that range.", "The remaining notes are on the crystal's structure and ground state.", "Another structure of this formula, one built by analogy with a form of SrPd₂Bi₂, in space group P2_1/m, lies 25 meV per atom below the crystal."]}, "run_times": {"this_property": ["Our DFT code, r²SCAN+rVV10 single point with density of states, 2 runs (10 atoms, 196 k-points, 1,176-point k-mesh for the density of states): 13 to 25 s each on 16 vCPUs.", "Of these, the runs added for the analysis of the shells (methods run: r²SCAN+rVV10) used 3.5 vCPU-minutes.", "Of these, the runs added for the analysis of the Fermi level (methods run: r²SCAN+rVV10) used 6.7 vCPU-minutes.", "A calculation may also rest on runs that weren't added for it."]}}